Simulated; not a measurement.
{"material": "R-3m KHoS₂(10-14) on Amm2 BaTiO₃(010)", "family": "junctions of semiconductors and insulators", "design": {"substrate": "BaTiO3 Amm2", "film": "KHoS2", "fit": 1}, "method": "One abrupt interface between two stoichiometric slabs in vacuum, at 0 K, with the film strained to the substrate. Indices are on the axes of each space group's standard setting. Each crystal was relaxed beforehand in r²SCAN+rVV10 in VASP. The learned potential PET-MAD ranked its faces and endings, and with D3 chose the arrangement, and but for magnetic metals and some other magnets set the film's thinning and inner displacements and each slab's far face, which DFT holds as they are. r²SCAN+rVV10 in our DFT code (PAW, 480 eV, dipole correction) relaxed up to 6 Å on each side of the interface, and the same atoms of each slab alone, for up to three pairs of endings. The values are those of the pair with the highest work of separation less the cost of its two cuts, which is the potential's less what the bare slabs gain in DFT. Band edges are those of the unstrained bulk crystals in HSE06, plus any spin–orbit shift from r²SCAN in VASP, lined up by the atoms' potentials in each slab's middle, and followed to the interface along any field there.", "check_against_measurements": {"summary": "The valence offsets were compared with published measurements on 103 pairs, whatever face was measured, and the conduction offsets on 40, many of them derived from measured gaps. They were 0.91 and 0.93 eV off (root mean square). Half of the valence offsets were within 0.38 eV, but 19 missed by over 1 eV, and the worst by 3.9 eV. Sorted afterwards, those with a face that is said to be made neutral by a partly filled plane, or with a warning of a field, did no better than predicting no change, and those with a gap of over 6 eV were about 1.2 eV off. The work and the dipole are unchecked. About a fifth of the library was added after this comparison: most of its magnets, ordered alloys and semimetals, every crystal of over 24 atoms, and those with Pr, Nd or a noble gas.", "properties": {"valence offset": {"bar": "missed, with a mean error in a change of 0.92 eV, against a bar of 0.35 and 1.76 for predicting no change", "least_change_taken_as_resolved": "0.95 eV"}, "conduction offset": {"bar": "missed, with a mean error in a change of 0.70 eV, against a bar of 0.35 and 1.42 for predicting no change", "least_change_taken_as_resolved": "0.95 eV"}}}, "known_limit": "Where our DFT code holds a lanthanide's 4f shell in the core, it uses pslibrary's PAW files with an added f projector. That projector was set by agreement with VASP, so a repeat in VASP isn't wholly independent.", "warnings": ["The 4f electrons of Ho are held in the core, as for a trivalent atom, by pslibrary's PAW files with an added f projector that was set by agreement with VASP.", "Nothing tests how far the two crystals would react in time, or whether this interface could be grown. Other faces, endings or oxygen contents can give very different values."], "caution": "Some of these results are doubtful; see the notes after them.", "substrate": {"formula": "BaTiO3", "space_group": "Amm2", "lattice_lengths_A": [3.972, 5.668, 5.683], "face": "(010)", "cells_in_the_ending": 1, "outer_planes_before_relaxing": "O, BaTiO at 1.4 Å, O₂ at 2.8 Å (the cut goes through a plane of O₂, and leaves it partly filled, with O)", "on_the_relaxed_bare_face": "each element's outermost atom lies at a depth of 0.0 Å for O, 1.1 Å for Ba and 1.2 Å for Ti", "hse06_gap_eV": 3.52, "r2scan_rvv10_gap_without_spin_orbit_coupling_eV": 2.44, "spin_orbit_coupling_included": true, "bare_ionisation_energy_eV": 6.99, "bare_electron_affinity_eV": 3.47}, "film": {"formula": "KHoS2", "space_group": "R-3m", "lattice_lengths_A": [4.0, 4.0, 21.816], "face": "(10-14)", "cells_in_the_ending": 1, "outer_planes_before_relaxing": "KHoS, S at 0.4 Å, KHoS at 3.0 Å", "on_the_relaxed_bare_face": "each element's outermost atom lies at a depth of 0.0 Å for K, 0.0 Å for S and 0.4 Å for Ho", "note": "The lattice lengths are the unstrained crystal's, and the bare levels the strained film's.", "hse06_gap_eV": 3.18, "r2scan_rvv10_gap_without_spin_orbit_coupling_eV": 2.65, "spin_orbit_coupling_included": true, "bare_ionisation_energy_eV": 5.36, "bare_electron_affinity_eV": 2.18}, "fit": "2 cells of KHoS₂(10-14) on 3 of BaTiO₃(010), with [1-210] along [100], in 67.7 Å² and 161 atoms; the film is strained by −0.7% and −1.0% in the plane and +0.6% along its normal", "values": {"valence_offset_eV": 2.12, "conduction_offset_eV": 1.79, "work_of_separation_J_per_m2": 0.8, "shortest_distance_across_A": 2.21, "interface_dipole_eV": 0.49, "alignment": "staggered (type II), with the lower conduction edge in BaTiO₃ and the higher valence edge in KHoS₂"}, "standard_errors": {}, "definitions": {"valence_offset_eV": "The film's valence edge less the substrate's.", "conduction_offset_eV": "The film's conduction edge less the substrate's.", "work_of_separation_J_per_m2": "The energy to part the interface into two relaxed slabs, with the film still strained.", "shortest_distance_across_A": "The shortest distance between an atom of the substrate and one of the film.", "interface_dipole_eV": "How far joining raises the film's levels against the substrate's, from where a common vacuum level puts them."}, "search": ["the learned potential PET-MAD, with D3's dispersion, relaxed 32 placings, and has a work of separation of 0.88 J/m² for this one", "BaTiO₃ ends, before relaxing and in one cell of its face, in O, BaTiO at 1.4 Å, O₂ at 2.8 Å (the cut goes through a plane of O₂, and leaves it partly filled, with O)", "KHoS₂ ends, before relaxing and in one cell of its face, in KHoS, S at 0.4 Å, KHoS at 3.0 Å", "the potential has no spin, and was given Y in place of Ho"], "other_endings": [], "bonding": "shortest distance across 2.21 Å (Ho–O, the film's atom first); contacts within 1.17 times their covalent radii and 0.7 Å of both atoms' shortest: Ho–O 3.0 per nm² at 2.21–2.35 Å, K–O 1.5 per nm² at 2.50 Å, S–Ba 4.4 per nm² at 3.16–3.33 Å, K–Ti 1.5 per nm² at 4.13 Å", "structure": {"cell_A": [[3.972, 0.0, 0.0], [0.0, 17.05, 0.0], [0.0, 0.0, 53.76]], "symbols": "O Ba Ti O O O Ba Ti O O O Ba Ti O O O Ba Ti O O O Ba Ti O O O Ba Ti O O O Ba Ti O O O Ba Ti O O O Ba Ti O O O Ba Ti O O O Ba Ti O O O Ba Ti O O O Ba Ti O O O Ba Ti O O O Ba Ti O O O Ba Ti O O O Ba Ti O O O Ba Ti O O O Ba Ti O O O Ba Ti O O O Ba Ti O O S K Ho S S K Ho S S K Ho S S K Ho S S K Ho S S K Ho S S K Ho S S K Ho S S K Ho S S K Ho S S K Ho S S K Ho S S K Ho S S K Ho S", "substrate_atoms": 105, "positions_from_the_learned_potential_A": [[1.98, 1.42, 7.07], [0.0, 0.01, 8.13], [2.0, 2.63, 8.31], [3.97, 3.01, 8.22], [1.99, 1.51, 9.73], [1.98, 4.43, 9.61], [0.0, 2.85, 11.11], [1.99, 5.6, 11.06], [3.97, 0.06, 11.06], [1.99, 4.35, 12.47], [1.99, 1.51, 12.52], [0.0, 0.01, 13.91], [1.99, 2.78, 13.91], [0.0, 2.92, 13.91], [1.99, 1.51, 15.31], [1.99, 4.35, 15.35], [0.0, 2.85, 16.75], [1.99, 5.62, 16.75], [0.0, 0.08, 16.75], [1.99, 4.35, 18.14], [1.99, 1.51, 18.19], [0.0, 0.01, 19.58], [1.99, 2.78, 19.58], [0.0, 2.92, 19.58], [1.99, 1.53, 20.98], [2.0, 4.35, 21.06], [3.96, 2.86, 22.3], [1.9, 5.67, 22.41], [0.05, 0.07, 22.5], [2.03, 4.52, 23.92], [2.01, 1.48, 23.85], [3.96, 0.26, 25.5], [1.94, 2.89, 24.98], [0.04, 3.07, 25.0], [2.03, 2.19, 26.6], [1.98, 7.1, 7.07], [0.0, 5.69, 8.13], [2.0, 8.31, 8.31], [3.97, 8.7, 8.22], [1.99, 7.2, 9.73], [1.98, 10.12, 9.61], [0.0, 8.54, 11.11], [1.99, 11.28, 11.06], [3.97, 5.75, 11.06], [1.99, 10.04, 12.47], [1.99, 7.2, 12.52], [0.0, 5.69, 13.91], [1.99, 8.47, 13.91], [0.0, 8.6, 13.91], [1.99, 7.2, 15.31], [1.99, 10.04, 15.35], [0.0, 8.53, 16.75], [1.99, 11.31, 16.75], [0.0, 5.76, 16.75], [1.99, 10.04, 18.14], [1.99, 7.2, 18.19], [0.0, 5.69, 19.58], [1.99, 8.47, 19.58], [0.0, 8.6, 19.58], [2.0, 7.2, 20.96], [1.98, 10.05, 21.06], [0.0, 8.56, 22.37], [2.02, 11.31, 22.43], [0.06, 5.77, 22.4], [1.98, 10.14, 23.88], [2.01, 7.24, 23.7], [3.97, 5.72, 25.55], [1.98, 8.36, 25.11], [0.01, 8.65, 25.12], [1.99, 7.15, 26.38], [1.98, 12.78, 7.07], [0.0, 11.37, 8.13], [2.0, 13.99, 8.31], [3.97, 14.38, 8.22], [1.99, 12.88, 9.73], [1.98, 15.8, 9.61], [0.0, 14.22, 11.11], [1.99, 16.97, 11.06], [3.97, 11.43, 11.06], [1.99, 15.72, 12.47], [1.99, 12.88, 12.52], [0.0, 11.37, 13.91], [1.99, 14.15, 13.91], [0.0, 14.29, 13.91], [1.99, 12.88, 15.31], [1.99, 15.72, 15.35], [0.0, 14.22, 16.75], [1.99, 16.99, 16.75], [0.0, 11.44, 16.75], [1.99, 15.72, 18.14], [1.99, 12.88, 18.19], [0.0, 11.37, 19.58], [1.99, 14.15, 19.58], [0.0, 14.29, 19.58], [1.98, 12.9, 20.99], [2.0, 15.71, 21.13], [3.95, 14.24, 22.44], [1.92, 16.95, 22.53], [3.94, 11.48, 22.45], [2.01, 15.82, 24.03], [1.97, 12.93, 23.87], [3.97, 11.33, 25.35], [1.93, 14.03, 25.28], [0.05, 14.44, 25.41], [2.0, 12.75, 26.57], [0.02, 15.97, 46.69], [2.01, 1.36, 46.69], [2.01, 5.71, 46.3], [0.02, 3.79, 46.32], [2.01, 5.6, 43.65], [0.02, 16.54, 43.57], [0.02, 3.69, 43.57], [2.01, 1.84, 43.37], [0.02, 3.75, 40.8], [2.01, 6.12, 40.59], [2.01, 1.85, 40.59], [0.02, 17.01, 40.39], [2.01, 1.91, 37.86], [0.02, 4.28, 37.65], [0.02, 0.02, 37.65], [2.01, 6.65, 37.45], [0.02, 0.07, 34.92], [2.01, 2.44, 34.71], [2.01, 6.7, 34.71], [0.02, 4.81, 34.51], [2.01, 6.74, 31.92], [0.02, 0.61, 31.81], [0.02, 4.83, 31.64], [2.01, 2.99, 31.56], [0.02, 4.76, 28.82], [2.01, 7.43, 28.85], [2.01, 2.75, 28.73], [0.03, 0.92, 28.76], [0.02, 7.45, 46.69], [2.01, 9.88, 46.69], [2.01, 14.24, 46.3], [0.02, 12.32, 46.32], [2.01, 14.13, 43.65], [0.02, 8.01, 43.57], [0.02, 12.22, 43.57], [2.01, 10.37, 43.37], [0.02, 12.27, 40.8], [2.01, 14.64, 40.59], [2.01, 10.38, 40.59], [0.02, 8.49, 40.39], [2.01, 10.44, 37.86], [0.02, 12.8, 37.65], [0.02, 8.54, 37.65], [2.01, 15.17, 37.45], [0.02, 8.6, 34.92], [2.01, 10.97, 34.71], [2.01, 15.23, 34.71], [0.02, 13.34, 34.51], [2.01, 15.27, 32.03], [0.02, 9.17, 31.63], [0.02, 13.38, 31.78], [2.0, 11.52, 31.53], [0.02, 13.58, 29.13], [2.01, 15.76, 29.02], [2.0, 11.81, 28.71], [0.02, 10.0, 28.28]], "relaxed_positions_A": [[1.98, 1.42, 7.07], [0.0, 0.01, 8.13], [2.0, 2.63, 8.31], [3.97, 3.01, 8.22], [1.99, 1.51, 9.73], [1.98, 4.43, 9.61], [0.0, 2.85, 11.11], [1.99, 5.6, 11.06], [3.97, 0.06, 11.06], [1.99, 4.35, 12.47], [1.99, 1.51, 12.52], [0.0, 0.01, 13.91], [1.99, 2.78, 13.91], [0.0, 2.92, 13.91], [1.99, 1.51, 15.31], [1.99, 4.35, 15.35], [0.0, 2.85, 16.75], [1.99, 5.62, 16.75], [0.0, 0.08, 16.75], [1.99, 4.35, 18.14], [1.99, 1.51, 18.19], [0.0, 0.01, 19.58], [1.99, 2.78, 19.58], [0.0, 2.92, 19.58], [1.99, 1.53, 20.96], [2.0, 4.35, 21.04], [3.96, 2.86, 22.31], [1.9, 5.67, 22.42], [0.04, 0.07, 22.48], [2.02, 4.53, 23.91], [2.01, 1.48, 23.83], [3.95, 0.28, 25.54], [1.95, 2.88, 24.97], [0.04, 3.05, 24.98], [2.03, 2.17, 26.59], [1.98, 7.1, 7.07], [0.0, 5.69, 8.13], [2.0, 8.31, 8.31], [3.97, 8.7, 8.22], [1.99, 7.2, 9.73], [1.98, 10.12, 9.61], [0.0, 8.54, 11.11], [1.99, 11.28, 11.06], [3.97, 5.75, 11.06], [1.99, 10.04, 12.47], [1.99, 7.2, 12.52], [0.0, 5.69, 13.91], [1.99, 8.47, 13.91], [0.0, 8.6, 13.91], [1.99, 7.2, 15.31], [1.99, 10.04, 15.35], [0.0, 8.53, 16.75], [1.99, 11.31, 16.75], [0.0, 5.76, 16.75], [1.99, 10.04, 18.14], [1.99, 7.2, 18.19], [0.0, 5.69, 19.58], [1.99, 8.47, 19.58], [0.0, 8.6, 19.58], [2.0, 7.2, 20.94], [1.98, 10.05, 21.05], [0.0, 8.56, 22.37], [2.03, 11.31, 22.42], [0.05, 5.76, 22.38], [1.98, 10.14, 23.87], [2.0, 7.23, 23.68], [3.97, 5.72, 25.58], [1.99, 8.35, 25.1], [0.0, 8.63, 25.09], [1.99, 7.14, 26.36], [1.98, 12.78, 7.07], [0.0, 11.37, 8.13], [2.0, 13.99, 8.31], [3.97, 14.38, 8.22], [1.99, 12.88, 9.73], [1.98, 15.8, 9.61], [0.0, 14.22, 11.11], [1.99, 16.97, 11.06], [3.97, 11.43, 11.06], [1.99, 15.72, 12.47], [1.99, 12.88, 12.52], [0.0, 11.37, 13.91], [1.99, 14.15, 13.91], [0.0, 14.29, 13.91], [1.99, 12.88, 15.31], [1.99, 15.72, 15.35], [0.0, 14.22, 16.75], [1.99, 16.99, 16.75], [0.0, 11.44, 16.75], [1.99, 15.72, 18.14], [1.99, 12.88, 18.19], [0.0, 11.37, 19.58], [1.99, 14.15, 19.58], [0.0, 14.29, 19.58], [1.98, 12.9, 20.98], [2.0, 15.7, 21.1], [3.96, 14.25, 22.45], [1.92, 16.95, 22.52], [3.94, 11.48, 22.42], [2.01, 15.82, 24.01], [1.97, 12.92, 23.85], [3.97, 11.33, 25.36], [1.94, 14.01, 25.28], [0.04, 14.41, 25.37], [2.0, 12.73, 26.55], [0.02, 15.94, 46.63], [2.01, 1.32, 46.63], [2.01, 5.67, 46.24], [0.02, 3.76, 46.26], [2.01, 5.56, 43.59], [0.02, 16.5, 43.51], [0.02, 3.65, 43.51], [2.01, 1.8, 43.31], [0.02, 3.71, 40.74], [2.01, 6.08, 40.53], [2.01, 1.81, 40.53], [0.02, 16.97, 40.33], [2.01, 1.87, 37.8], [0.02, 4.24, 37.59], [0.02, -0.02, 37.59], [2.01, 6.61, 37.39], [0.02, 0.03, 34.86], [2.01, 2.4, 34.65], [2.01, 6.66, 34.65], [0.02, 4.77, 34.45], [2.01, 6.69, 31.87], [0.02, 0.58, 31.8], [0.02, 4.81, 31.64], [2.01, 2.98, 31.5], [0.03, 4.71, 28.75], [2.01, 7.44, 28.85], [2.02, 2.73, 28.72], [0.03, 0.91, 28.73], [0.02, 7.41, 46.63], [2.01, 9.84, 46.63], [2.01, 14.2, 46.24], [0.02, 12.28, 46.26], [2.01, 14.09, 43.59], [0.02, 7.97, 43.51], [0.02, 12.18, 43.51], [2.01, 10.33, 43.31], [0.02, 12.23, 40.74], [2.01, 14.6, 40.53], [2.01, 10.34, 40.53], [0.02, 8.45, 40.33], [2.01, 10.4, 37.8], [0.02, 12.76, 37.59], [0.02, 8.5, 37.59], [2.01, 15.13, 37.39], [0.02, 8.56, 34.86], [2.01, 10.93, 34.65], [2.01, 15.19, 34.65], [0.02, 13.3, 34.45], [2.01, 15.23, 31.98], [0.02, 9.15, 31.64], [0.02, 13.36, 31.75], [2.01, 11.51, 31.47], [0.02, 13.57, 29.08], [2.01, 15.75, 29.02], [2.0, 11.81, 28.71], [0.02, 10.01, 28.23]], "largest_force_eV_per_A": 0.013}, "notes_on_the_results": {"warnings": ["BaTiO₃'s bare levels, and so the dipole, are those of its partly filled plane, and may be far from a real surface's. So may the line-up, where the crystals hardly bond.", "In the slab of KHoS₂, the elements' potentials have shifted from the bulk's by amounts that differ by 0.27 eV, and their mean places its edges."]}, "run_times": ["structure search with the learned potential PET-MAD and D3 (161 atoms): 262 s on 16 vCPUs (Intel Xeon).", "r²SCAN+rVV10 potentials and edges of a bulk crystal in our DFT code, 2 runs (4 to 5 atoms): 6 to 17 s each on 16 vCPUs (AMD EPYC, Intel Xeon).", "HSE06 band edges of a bulk crystal in our DFT code (5 atoms): 19 s on 16 vCPUs (Intel Xeon).", "HSE06 band edges of a bulk crystal in our DFT code (4 atoms): 18 s on 16 vCPUs (AMD EPYC).", "r²SCAN+rVV10 relaxation of a slab in our DFT code, 3 runs (56 to 161 atoms): 60 to 649 s each on 16 vCPUs (AMD EPYC, Intel Xeon).", "r²SCAN+rVV10 single point of a slab in our DFT code, 3 runs (56 to 161 atoms): 36 to 258 s each on 16 vCPUs (AMD EPYC)."]}